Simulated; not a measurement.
{"formula": "In3Al13S21", "space_group": "Cm", "property": "band gap", "method": {"name": "HSE06, without phonons or spin–orbit coupling, but for the values that name the coupling", "program": "dft", "known_error": "In our tests on 150 semiconductors to which it gave 1 to 4 eV, HSE06 missed the measured gap by 0.3 eV on average, and was up to about 1 eV too narrow in ionic ones."}, "notes": ["HSE06's band edges were sought on its k-mesh, at points where the ground state's bands lie at or near their edges, and where its own levels pointed to a narrower gap. So a place that symmetry doesn't fix is usually taken from those bands, and is only rough.", "Coordinates of k are in the reciprocal axes of the conventional cell."], "values": {"band_gap_eV": 3.76, "gap_type": "indirect, but nearly direct", "valence_top_at": "zone-boundary point k = (0.5, 0.5, −0.5)", "conduction_bottom_at": "near k = (0.13, 0, −0.41)", "least_direct_gap_eV": 3.78, "least_direct_gap_at": "zone-boundary point k = (0, 0, 0.5)", "band_gap_with_spin_orbit_eV": 3.73}, "structure": {"cell": {"a": 25.414, "b": 14.998, "c": 9.304, "beta": 103.47}, "sites": [["In", "2a", 0, 0, 0], ["In", "2a", 0.0594, 0, 0.5129], ["In", "2a", 0.2755, 0, 0.5801], ["In", "2a", 0.3516, 0, 0.1586], ["In", "2a", 0.627, 0, 0.3152], ["In", "2a", 0.7593, 0, 0.9954], ["Al", "2a", 0.5812, 0, 0.8566], ["Al", "2a", 0.8884, 0, 0.5281], ["Al", "4b", 0.0116, 0.3713, 0.5149], ["Al", "4b", 0.0236, 0.2504, 0.1981], ["Al", "4b", 0.0851, 0.2662, 0.8666], ["Al", "4b", 0.1429, 0.2535, 0.5306], ["Al", "4b", 0.1546, 0.122, 0.1954], ["Al", "4b", 0.2043, 0.1243, 0.8536], ["Al", "4b", 0.2596, 0.3756, 0.5068], ["Al", "4b", 0.2723, 0.2489, 0.1971], ["Al", "4b", 0.3341, 0.254, 0.8647], ["Al", "4b", 0.389, 0.2656, 0.5297], ["Al", "4b", 0.4, 0.3727, 0.1883], ["Al", "4b", 0.453, 0.1267, 0.8539], ["S", "2a", 0.1133, 0, 0.2514], ["S", "2a", 0.2517, 0, 0.9193], ["S", "2a", 0.5005, 0, 0.9326], ["S", "2a", 0.5568, 0, 0.6022], ["S", "2a", 0.8081, 0, 0.603], ["S", "2a", 0.8665, 0, 0.2726], ["S", "4b", -0.0033, 0.3781, 0.274], ["S", "4b", 0.0055, 0.2525, 0.9404], ["S", "4b", 0.063, 0.2523, 0.6131], ["S", "4b", 0.116, 0.2445, 0.2762], ["S", "4b", 0.1269, 0.1331, 0.9401], ["S", "4b", 0.131, 0.3852, 0.9497], ["S", "4b", 0.18, 0.1229, 0.6085], ["S", "4b", 0.1849, 0.3815, 0.5916], ["S", "4b", 0.2415, 0.3764, 0.2614], ["S", "4b", 0.2437, 0.1213, 0.2714], ["S", "4b", 0.2544, 0.2478, 0.9407], ["S", "4b", 0.3105, 0.2534, 0.6079], ["S", "4b", 0.3659, 0.2479, 0.2782], ["S", "4b", 0.3703, 0.3827, 0.9462], ["S", "4b", 0.3759, 0.1237, 0.9218], ["S", "4b", 0.434, 0.1327, 0.6005], ["S", "4b", 0.4387, 0.3819, 0.6085], ["S", "4b", 0.4904, 0.3787, 0.2557]], "relaxed_in": "r²SCAN", "starting_structure": "a guess, made by putting other elements into another crystal's structure, and relaxing or resizing it with learned potentials"}, "ground_state": {"method": "r²SCAN", "program": "dft", "energy_above_hull_meV_per_atom": 7, "band_gap_eV": 3.3, "magnetic_order": "none"}, "notes_on_the_results": {"notes": ["At their nearest, the two edges' k-points lie 0.23 Å⁻¹ apart.", "The gap with spin–orbit coupling is HSE06's, less the 0.03 eV that the coupling takes from the gap in r²SCAN on this structure."]}, "run_times": {"this_property": ["HSE06 single point with band energies (74 atoms, 4 k-points, bands at 5 k-points): 1.9 min on 32 vCPUs (AMD EPYC).", "r²SCAN+SOC single point with band energies (74 atoms, 9 k-points, with a search for the band edges over many further k-points): 9.7 min on 16 vCPUs (AMD EPYC).", "Together these used 3.6 vCPU-hours.", "Of these, the runs added for a study of the band edges with spin–orbit coupling (methods run: r²SCAN+SOC) used 2.6 vCPU-hours.", "A calculation may also rest on runs that weren't added for it."]}}